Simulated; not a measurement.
{"reaction": "HfCl4 + CH3SH → Hf(CH3S)Cl3 + HCl", "what": "Protolysis in the gas: the CH3S of CH3SH takes the place of Cl on Hf, and that leaves with its H.", "about": "One reaction of two uncharged molecules in the gas. The first is a precursor for atomic layer or chemical vapour deposition, a fragment of one or the product of its earlier exchanges, and the other a co-reactant, etchant, by-product or radical that it may meet. Such reactions run where doses overlap, and are only analogues of those on a surface. The reaction was listed by rule, so the same pair may react faster in another way, and its molecules may never have been made. Each is taken as a monomer, though some, such as BH3 and many of Al's, dimerise. Formulas show which atoms are joined, and no multiple bonds.", "method": {"program": "PySCF 2.15.1, in Gaussian basis sets with density fitting. Elements beyond Kr have scalar-relativistic core potentials, and lighter ones no relativity.", "search": "The learned potential OrbMol-v2 searched each molecule's shapes, conformers and spins. It sought the path from random guesses with the bonds half made, and by drawing the free molecules together, and followed each saddle down on both sides. Isomers of one complex are taken to interconvert freely.", "structures": "The lowest few forms of each molecule and the lowest path's saddles were relaxed in ωB97X-D3(BJ), in def2-TZVP with def2-SVP on C and H. So were that path's intermediates, and the reactants' complex and the deepest one where the potential binds them by over 34 kJ/mol, in one whole spin. That functional also gave the harmonic vibrations (by finite differences), the dipoles, the Mayer bond orders and the Hirshfeld charges, whose free atoms are spherical, spin-restricted Hartree–Fock ones.", "energies": "Single points on those structures in def2-TZVPD, with no counterpoise correction. ωB97M-V is the main method, and each molecule has the spin that is lowest in it. Open shells are unrestricted, and so is a singlet saddle, pair's complex or molecule with a partly filled d shell, where ωB97X-D3(BJ) finds that lower. Those states were tested for stability only in that functional, from which the others start. The d⁰ molecules of Cr, Ru and Os were tested too, unless a doubt says otherwise, but are taken as open shells only where all four functionals prefer that by 8 kJ/mol or more, since exact exchange favours it. Other singlet molecules are restricted and untested. r²SCAN has no exact exchange, and usually puts barriers too low. Spin–orbit coupling is left out, but for the levels of free O, OH and halogen atoms, which are from separate first-order PBE0 runs in our DFT code.", "CCSD(T)": "On restricted Hartree–Fock orbitals with a frozen core, in def2-TZVPP, plus MP2's change on going to def2-QZVPP. It isn't extrapolated to a complete basis. Transition metals' outer s and p shells, and the d shells of Ga to Br and In to I, are correlated in these valence bases with no counterpoise correction, which overbinds their saddles and complexes (by up to 26 kJ/mol, or 39%, in a few tests in MP2).", "thermal_terms": "Ideal gases at 1 bar, of rigid rotors with unscaled harmonic vibrations, each in one conformer. The entropy of modes under about 100 cm⁻¹ is damped by Grimme's formula. All the methods share these terms.", "rates": "Transition-state theory from the free reactants over each saddle, with Eckart's tunnelling. That is in series with their meeting, as hard spheres 5 Å across, and with the products' parting, by detailed balance with such a meeting (or for a single product, with its falling apart at kT/h). They're forward rates, in the limit of high pressure, with any complex in a steady state. An error of 10 kJ/mol changes one eightfold at 300 °C. The shared entropies' error can be tenfold too, and isn't in the spread."}, "known_errors": ["Against measurements on small molecules, ωB97M-V missed three of our five marks. Its reaction enthalpies are off by 7 kJ/mol on average (8%) in 27 cases with no transition metal, which passed, and by 20 (24%) in 14 with one, which missed. Its 16 rates of abstraction are off threefold on average, which passed. Its 12 other rates are off twentyfold, and their changes between like cases by 106%, which missed. The worst are its only two of transition metals: Ti(NMe2)4 with NH3 is ten million times too slow, for no known reason, and Fe(CO)4 with H2, which changes spin, 20,000 times too fast. Its 20 activation energies are off by 7 kJ/mol (42%), which missed. In that order CCSD(T), which lacks that Ti case, is off by 6%, 16%, elevenfold, eightfold and 21%. Four more cases have no calculated rate. Nearly all the rates are of silanes and germanes, and none is of Mo, W, Ru, Rh or Ir, nor of an exchange between centres, a silylation, an addition to an oxo or a transfer of O.", "In 47 random cases with a rate, most of them small, a separate search from other random starts gave one over ten times higher in 1 (2%), by 300,000 times, and over ten times lower in 2.", "DFT refines only the potential's lowest saddle for a stage, unless that fails. "], "molecules": {"HfCl4": {"spin": "singlet", "reacting_bonds": ["Hf–Cl 2.31 Å, order 1.17"], "charges_e": ["Hf +0.66"], "dipole_D": 0.0, "symmetry_number": 12}, "CH3SH": {"spin": "singlet", "reacting_bonds": ["H–S 1.34 Å, order 0.98"], "dipole_D": 1.59, "symmetry_number": 1}, "Hf(CH3S)Cl3": {"spin": "singlet", "reacting_bonds": ["Hf–S 2.37 Å, order 1.21"], "charges_e": ["Hf +0.59"], "dipole_D": 2.12, "symmetry_number": 1}, "HCl": {"spin": "singlet", "reacting_bonds": ["H–Cl 1.28 Å, order 0.99"], "dipole_D": 1.26, "symmetry_number": 1}}, "reaction_enthalpy_at_298_K_kJ_mol": {"ωB97M-V": 65.7, "PW6B95-D3(BJ)": 62.0, "PBE0-D3(BJ)": 61.6, "r²SCAN-D4": 64.6, "CCSD(T)": 61.7, "range": "4.1 kJ/mol, 6% of their mean size", "signs": "agree"}, "of_which_zero_point_kJ_mol": -4.0, "reaction_entropy_at_298_K_J_mol_K": -5.5, "ωB97M-V_reaction_free_energy_at_1_bar_kJ_mol": {"100 °C": 68.0, "200 °C": 68.9, "300 °C": 69.6, "400 °C": 70.4}, "paths": [{"whole_spin": "singlet", "tries": 192, "path": "The lowest found. A lower one may exist.", "stages": [{"saddle_between": "the reactants' complex and the products' complex, by descents in DFT", "imaginary_mode_cm-1": "215i", "enthalpy_over_the_free_reactants_at_298_K_kJ_mol": {"ωB97M-V": 61.1, "PW6B95-D3(BJ)": 55.4, "PBE0-D3(BJ)": 44.8, "r²SCAN-D4": 45.5, "CCSD(T)": 59.6, "range": "16.3 kJ/mol, 31% of their mean size", "signs": "agree"}, "of_which_zero_point_kJ_mol": -3.6, "entropy_at_298_K_J_mol_K": -150.2, "parting": ["Hf–Cl 2.74 Å, order 0.42", "H–S 1.86 Å, order 0.27"], "forming": ["Hf–S 2.50 Å, order 0.88", "H–Cl 1.41 Å, order 0.66"], "charge_on_the_first_reactants_atoms_e": -0.06, "structure_Å": "Hf 0.00 0.00 0.00; Cl 1.17 -1.19 -1.62; Cl -0.35 2.28 -0.37; Cl -2.22 -0.40 -1.56; Cl 1.59 0.13 1.70; C -1.83 0.21 2.68; H -1.02 0.08 3.42; H -1.75 1.21 2.24; H -2.80 0.11 3.18; S -1.71 -1.12 1.44; H -2.47 -0.66 -0.20"}], "lowest_complexes_found": [{"what": "the reactants' complex", "enthalpy_over_the_free_reactants_at_298_K_kJ_mol": {"ωB97M-V": -57.2, "PW6B95-D3(BJ)": -57.0, "PBE0-D3(BJ)": -59.5, "r²SCAN-D4": -55.9, "range": "3.6 kJ/mol, 6% of their mean size", "signs": "agree"}, "entropy_at_298_K_J_mol_K": -144.4, "parting": ["Hf–Cl 2.35 Å, order 1.09", "H–S 1.34 Å, order 0.94"], "forming": ["Hf–S 2.77 Å, order 0.43", "H–Cl 3.31 Å, order 0.00"], "charge_on_the_first_reactants_atoms_e": -0.24}]}], "rates": {"°C": [100, 200, 300, 400], "log10_rate_constant_cm3_per_molecule_and_s": {"ωB97M-V": [-22.9, -21.0, -19.7, -18.8], "PW6B95-D3(BJ)": [-22.1, -20.4, -19.2, -18.3], "PBE0-D3(BJ)": [-20.6, -19.2, -18.2, -17.5], "r²SCAN-D4": [-20.7, -19.3, -18.3, -17.6], "CCSD(T)": [-22.7, -20.8, -19.6, -18.7], "range": [2.3, 1.8, 1.5, 1.3]}, "ωB97M-V_log10_chance_per_collision": [-13.4, -11.6, -10.3, -9.4], "ωB97M-V_limited_at_300_°C_by": "a saddle", "ωB97M-V_tunnelling_factor_at_the_highest_saddle": [1.0, 1.0, 1.0, 1.0]}, "run_times": ["search over shapes, conformers and spins, with the learned potential OrbMol-v2, 4 runs (2 to 9 atoms): 10 to 26 s each on 4 vCPUs (AMD EPYC, Intel Xeon).", "ωB97X-D3(BJ) relaxations and vibrations, and single points in four functionals, in PySCF, 2 runs (5 to 9 atoms): 181 to 495 s each on 8 vCPUs (AMD EPYC).", "ωB97X-D3(BJ) relaxations and vibrations, and single points in four functionals, in PySCF, 2 runs (2 to 6 atoms): 8 to 39 s each on 4 vCPUs (AMD EPYC).", "search for a reaction's path, with the learned potential OrbMol-v2, 2 runs (11 atoms): 229 to 364 s each on 16 vCPUs (AMD EPYC).", "ωB97X-D3(BJ) saddle search and vibrations, and single points in four functionals, in PySCF (11 atoms): 2,780 s on 8 vCPUs (AMD EPYC).", "ωB97X-D3(BJ) relaxation of a complex, its vibrations, and single points in four functionals, in PySCF (11 atoms): 1,088 s on 8 vCPUs (AMD EPYC).", "CCSD(T) in a triple-zeta basis, and MP2 in that and a quadruple-zeta one, in PySCF, 2 runs (9 to 11 atoms): 1,259 to 2,344 s each on 16 vCPUs (AMD EPYC).", "CCSD(T) in a triple-zeta basis, and MP2 in that and a quadruple-zeta one, in PySCF (5 atoms): 256 s on 8 vCPUs (AMD EPYC).", "CCSD(T) in a triple-zeta basis, and MP2 in that and a quadruple-zeta one, in PySCF, 2 runs (2 to 6 atoms): 4 to 28 s each on 4 vCPUs (AMD EPYC)."]}